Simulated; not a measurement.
{"material": "Fd-3m Lu₂Ti₂O₇(100) on P2₁3 RuGe(100)", "family": "junctions of semiconductors and insulators", "design": {"substrate": "RuGe", "film": "Lu2Ti2O7", "fit": 1}, "method": "One abrupt interface between two stoichiometric slabs in vacuum, at 0 K, with the film strained to the substrate. Indices are on the axes of each space group's standard setting. Each crystal was relaxed beforehand in r²SCAN+rVV10 in VASP. The learned potential PET-MAD ranked its faces and endings, and with D3 chose the arrangement, and but for magnetic metals and some other magnets set the film's thinning and inner displacements and each slab's far face, which DFT holds as they are. r²SCAN+rVV10 in our DFT code (PAW, 480 eV, dipole correction) relaxed up to 6 Å on each side of the interface, and the same atoms of each slab alone, for up to three pairs of endings. The values are those of the pair with the highest work of separation less the cost of its two cuts, which is the potential's less what the bare slabs gain in DFT. Band edges are those of the unstrained bulk crystals in HSE06, plus any spin–orbit shift from r²SCAN in VASP, lined up by the atoms' potentials in each slab's middle, and followed to the interface along any field there.", "check_against_measurements": {"summary": "The valence offsets were compared with published measurements on 103 pairs, whatever face was measured, and the conduction offsets on 40, many of them derived from measured gaps. They were 0.91 and 0.93 eV off (root mean square). Half of the valence offsets were within 0.38 eV, but 19 missed by over 1 eV, and the worst by 3.9 eV. Sorted afterwards, those with a face that is said to be made neutral by a partly filled plane, or with a warning of a field, did no better than predicting no change, and those with a gap of over 6 eV were about 1.2 eV off. The work and the dipole are unchecked. About a fifth of the library was added after this comparison: most of its magnets, ordered alloys and semimetals, every crystal of over 24 atoms, and those with Pr, Nd or a noble gas.", "properties": {"valence offset": {"bar": "missed, with a mean error in a change of 0.92 eV, against a bar of 0.35 and 1.76 for predicting no change", "least_change_taken_as_resolved": "0.95 eV"}, "conduction offset": {"bar": "missed, with a mean error in a change of 0.70 eV, against a bar of 0.35 and 1.42 for predicting no change", "least_change_taken_as_resolved": "0.95 eV"}}}, "known_limit": "Where our DFT code holds a lanthanide's 4f shell in the core, it uses pslibrary's PAW files with an added f projector. That projector was set by agreement with VASP, so a repeat in VASP isn't wholly independent.", "warnings": ["The 4f electrons of Lu are held in the core, as for a trivalent atom, by pslibrary's PAW files with an added f projector that was set by agreement with VASP.", "Nothing tests how far the two crystals would react in time, or whether this interface could be grown. Other faces, endings or oxygen contents can give very different values."], "caution": "Some of these results are doubtful; see the notes after them.", "substrate": {"formula": "RuGe", "space_group": "P2_13", "lattice_lengths_A": [4.843, 4.843, 4.843], "face": "(100)", "cells_in_the_ending": 1, "outer_planes_before_relaxing": "RuGe, RuGe at 1.1 Å, RuGe at 2.5 Å", "on_the_relaxed_bare_face": "each element's outermost atom lies at a depth of 0.0 Å for Ge and 0.1 Å for Ru", "hse06_gap_eV": 0.55, "r2scan_rvv10_gap_without_spin_orbit_coupling_eV": 0.19, "spin_orbit_coupling_included": true, "bare_ionisation_energy_eV": 4.89, "bare_electron_affinity_eV": 4.34}, "film": {"formula": "Lu2Ti2O7", "space_group": "Fd-3m", "lattice_lengths_A": [9.937, 9.937, 9.937], "face": "(100)", "cells_in_the_ending": 1, "outer_planes_before_relaxing": "O₂, LuTi at 1.2 Å, O at 2.1 Å, O₃ at 2.5 Å (the cut goes through a plane of O₅, and leaves it partly filled, with O₂)", "on_the_relaxed_bare_face": "each element's outermost atom lies at a depth of 0.0 Å for O, 0.9 Å for Ti and 0.9 Å for Lu", "note": "The lattice lengths are the unstrained crystal's, and the bare levels the strained film's.", "hse06_gap_eV": 4.27, "r2scan_rvv10_gap_without_spin_orbit_coupling_eV": 3.05, "spin_orbit_coupling_included": true, "bare_ionisation_energy_eV": 9.35, "bare_electron_affinity_eV": 5.08}, "fit": "1 cell of Lu₂Ti₂O₇(100) on 2 of RuGe(100), with [01-1] along [011], in 46.9 Å² and 168 atoms; the film is strained by −2.5% and −2.5% in the plane and +1.8% along its normal", "values": {"valence_offset_eV": -3.64, "conduction_offset_eV": 0.08, "work_of_separation_J_per_m2": 1.06, "shortest_distance_across_A": 1.88, "interface_dipole_eV": 0.82, "alignment": "between types I and II, as the two conduction edges are nearly level"}, "standard_errors": {"work_of_separation_J_per_m2": 0.05, "valence_offset_eV": 0.88, "conduction_offset_eV": 0.88, "interface_dipole_eV": 0.29, "shortest_distance_across_A": 0.04}, "definitions": {"valence_offset_eV": "The film's valence edge less the substrate's.", "conduction_offset_eV": "The film's conduction edge less the substrate's.", "work_of_separation_J_per_m2": "The energy to part the interface into two relaxed slabs, with the film still strained.", "shortest_distance_across_A": "The shortest distance between an atom of the substrate and one of the film.", "interface_dipole_eV": "How far joining raises the film's levels against the substrate's, from where a common vacuum level puts them.", "standard_errors": "Rough allowances for tied endings, a field in a slab, charge in r²SCAN's bands or a semimetal's gap on the k-mesh. They aren't statistical, and leave out the method's own error."}, "search": ["the learned potential PET-MAD, with D3's dispersion, relaxed 128 placings of 2 pairs of endings, and has a work of separation of 1.39 J/m² for this one", "RuGe ends, before relaxing and in one cell of its face, in RuGe, RuGe at 1.1 Å, RuGe at 2.5 Å", "Lu₂Ti₂O₇ ends, before relaxing and in one cell of its face, in O₂, LuTi at 1.2 Å, O at 2.1 Å, O₃ at 2.5 Å (the cut goes through a plane of O₅, and leaves it partly filled, with O₂)"], "other_endings": ["in the same DFT with Lu₂Ti₂O₇ ending in O, LuTi at 1.2 Å, O at 2.1 Å, O₄ at 2.5 Å (the cut goes through a plane of O₅, and leaves it partly filled, with O), which ranks 0.01 J/m² behind: valence offset −1.93 eV, conduction offset +1.80 eV, dipole +0.40 eV and work of separation 0.97 J/m², with a bare ionisation energy of 7.21 eV for Lu₂Ti₂O₇ and O–Ru nearest across (its joined cell's furthest atom, of O, moved 1.12 Å; less sure, for next to no gap in the joined cell, states deep in a bare slab's gap and a rearranged bare slab)", "another pair of endings ties with the first, in this ranking or in the potential's alone, so its values could have come first"], "bonding": "shortest distance across 1.88 Å (O–Ge, the film's atom first); contacts within 1.17 times their covalent radii and 0.7 Å of both atoms' shortest: O–Ge 2.1 per nm² at 1.88 Å, O–Ru 4.3 per nm² at 2.08–2.19 Å, Lu–Ru 2.1 per nm² at 3.41 Å", "structure": {"cell_A": [[4.843, 4.843, 0.0], [-4.843, 4.843, 0.0], [0.0, 0.0, 60.48]], "symbols": "Ru Ge Ge Ru Ru Ge Ge Ru Ru Ge Ge Ru Ru Ge Ge Ru Ru Ge Ge Ru Ru Ge Ge Ru Ru Ge Ge Ru Ru Ge Ge Ru Ru Ge Ge Ru Ru Ge Ge Ru Ru Ge Ge Ru Ru Ge Ge Ru Ru Ge Ge Ru Ru Ge Ge Ru Ru Ge Ge Ru Ru Ge Ge Ru Ru Ge Ge Ru Ru Ge Ge Ru Ru Ge Ge Ru Ru Ge Ge Ru O O Lu Ti O O O O O Lu Lu Ti Ti O O O O O O O Lu Lu Ti Ti O O O O O O O Lu Lu Ti Ti O O O O O O O Lu Lu Ti Ti O O O O O O O Lu Lu Ti Ti O O O O O O O Lu Lu Ti Ti O O O O O O O Lu Lu Ti Ti O O O O O Lu Ti O O", "substrate_atoms": 80, "positions_from_the_learned_potential_A": [[-3.27, 5.58, 7.26], [0.85, 3.15, 7.16], [-0.85, 5.59, 7.89], [-1.67, 7.95, 8.14], [0.63, 4.19, 9.46], [1.65, 1.68, 9.55], [3.21, 4.06, 10.41], [-0.61, 6.65, 10.57], [-3.04, 5.48, 11.8], [0.79, 3.21, 11.99], [-0.79, 5.63, 12.82], [3.04, 3.04, 13.0], [0.62, 4.22, 14.24], [1.63, 1.63, 14.41], [3.21, 4.05, 15.25], [-0.62, 6.64, 15.42], [-3.04, 5.46, 16.66], [0.79, 3.21, 16.83], [-0.79, 5.63, 17.67], [3.04, 3.04, 17.84], [0.62, 4.22, 19.08], [1.63, 1.63, 19.25], [3.21, 4.05, 20.09], [-0.62, 6.64, 20.26], [-3.04, 5.46, 21.5], [0.79, 3.21, 21.67], [-0.79, 5.63, 22.51], [3.04, 3.04, 22.68], [0.62, 4.22, 23.92], [1.63, 1.63, 24.09], [3.2, 4.06, 24.94], [-0.62, 6.65, 25.12], [-3.02, 5.46, 26.33], [0.8, 3.18, 26.49], [-0.76, 5.65, 27.38], [3.02, 3.06, 27.53], [0.66, 4.1, 28.75], [1.64, 1.75, 29.22], [3.26, 4.12, 29.86], [-0.66, 6.57, 29.76], [1.58, 5.58, 7.26], [0.85, 7.99, 7.16], [3.99, 5.59, 7.89], [-1.67, 3.1, 8.14], [0.63, 9.04, 9.46], [1.65, 6.52, 9.55], [-1.63, 4.06, 10.41], [-0.61, 1.8, 10.57], [1.81, 5.48, 11.8], [0.79, 8.06, 11.99], [-0.79, 0.79, 12.82], [-1.8, 3.04, 13.0], [0.62, 9.06, 14.24], [1.63, 6.47, 14.41], [-1.63, 4.05, 15.25], [-0.62, 1.8, 15.42], [1.8, 5.46, 16.66], [0.79, 8.06, 16.83], [-0.79, 0.79, 17.67], [-1.8, 3.04, 17.84], [0.62, 9.06, 19.08], [1.63, 6.47, 19.25], [-1.63, 4.05, 20.09], [-0.62, 1.8, 20.26], [1.8, 5.46, 21.5], [0.79, 8.06, 21.67], [-0.79, 0.79, 22.51], [-1.8, 3.04, 22.68], [0.62, 9.06, 23.92], [1.63, 6.47, 24.09], [-1.63, 4.05, 24.94], [-0.62, 1.79, 25.11], [1.8, 5.46, 26.35], [0.78, 8.07, 26.51], [-0.78, 0.78, 27.36], [-1.81, 3.08, 27.52], [-4.17, 4.26, 28.74], [1.66, 6.38, 28.86], [-1.8, 4.37, 29.64], [-0.79, 1.67, 29.75], [-1.16, 8.03, 53.32], [-3.82, 5.37, 53.32], [-2.16, 6.37, 52.36], [-0.12, 9.17, 52.4], [3.69, 5.36, 51.16], [1.59, 2.62, 51.01], [-3.39, 4.55, 51.0], [-0.35, 7.59, 51.01], [-0.82, 5.02, 50.7], [2.8, 3.84, 49.82], [0.37, 1.41, 49.82], [-2.17, 4.02, 49.79], [0.19, 6.38, 49.79], [1.62, 7.43, 49.02], [4.01, 5.04, 48.47], [-0.82, 3.02, 48.7], [-0.86, 7.08, 48.51], [1.18, 5.02, 48.7], [-2.87, 5.07, 48.51], [1.58, 2.62, 48.01], [2.77, 6.27, 47.33], [0.35, 8.71, 47.24], [-2.07, 6.28, 47.18], [0.35, 3.85, 47.37], [-0.85, 5.05, 46.41], [1.57, 7.48, 46.01], [1.56, 4.65, 46.0], [-3.26, 5.46, 46.0], [-0.45, 2.62, 46.02], [-1.25, 7.49, 46.02], [3.99, 5.06, 45.61], [-2.07, 3.84, 44.75], [0.36, 6.27, 44.75], [2.78, 3.85, 44.75], [0.36, 1.43, 44.75], [1.57, 2.64, 43.88], [-0.85, 5.06, 43.48], [-0.84, 7.88, 43.49], [-0.86, 2.24, 43.49], [-3.68, 5.07, 43.48], [1.97, 5.05, 43.47], [1.57, 7.48, 43.09], [-2.06, 6.27, 42.22], [0.36, 3.85, 42.22], [2.78, 6.27, 42.22], [0.36, 8.69, 42.22], [3.99, 5.05, 41.35], [1.57, 2.63, 40.95], [-3.28, 4.65, 40.95], [1.58, 5.46, 40.94], [-0.45, 7.47, 40.96], [-1.25, 2.65, 40.96], [-0.85, 5.06, 40.56], [2.78, 3.84, 39.69], [0.36, 1.42, 39.69], [-2.06, 3.85, 39.69], [0.36, 6.27, 39.69], [1.57, 7.48, 38.82], [3.99, 5.06, 38.42], [-0.84, 3.03, 38.43], [-0.86, 7.08, 38.43], [1.17, 5.07, 38.42], [-2.87, 5.05, 38.42], [1.57, 2.63, 38.03], [2.71, 6.34, 37.33], [0.41, 8.64, 37.26], [-2.1, 6.27, 37.08], [0.38, 3.83, 37.22], [-0.81, 5.03, 36.36], [1.57, 7.46, 36.01], [1.74, 4.7, 35.89], [-3.33, 5.47, 35.82], [-0.5, 2.46, 35.93], [-1.26, 7.53, 35.8], [4.32, 4.73, 34.38], [-2.04, 3.84, 34.69], [0.34, 6.25, 34.68], [2.68, 3.91, 34.52], [0.25, 1.55, 34.5], [1.63, 2.59, 33.66], [-0.88, 5.07, 33.47], [-0.96, 2.32, 33.34], [1.92, 5.15, 33.27], [1.3, 7.79, 33.35], [0.28, 3.97, 32.11], [2.12, 6.74, 32.14], [0.64, 6.1, 31.3], [-1.63, 3.15, 31.08]], "relaxed_positions_A": [[-3.27, 5.58, 7.26], [0.85, 3.15, 7.16], [-0.85, 5.59, 7.89], [-1.67, 7.95, 8.14], [0.63, 4.19, 9.46], [1.65, 1.68, 9.55], [3.21, 4.06, 10.41], [-0.61, 6.65, 10.57], [-3.04, 5.48, 11.8], [0.79, 3.21, 11.99], [-0.79, 5.63, 12.82], [3.04, 3.04, 13.0], [0.62, 4.22, 14.24], [1.63, 1.63, 14.41], [3.21, 4.05, 15.25], [-0.62, 6.64, 15.42], [-3.04, 5.46, 16.66], [0.79, 3.21, 16.83], [-0.79, 5.63, 17.67], [3.04, 3.04, 17.84], [0.62, 4.22, 19.08], [1.63, 1.63, 19.25], [3.21, 4.05, 20.09], [-0.62, 6.64, 20.26], [-3.04, 5.46, 21.5], [0.79, 3.21, 21.67], [-0.79, 5.63, 22.51], [3.04, 3.04, 22.68], [0.62, 4.22, 23.92], [1.63, 1.63, 24.09], [3.21, 4.05, 24.94], [-0.61, 6.64, 25.07], [-3.03, 5.47, 26.33], [0.83, 3.17, 26.5], [-0.76, 5.64, 27.35], [3.08, 3.07, 27.47], [0.68, 4.08, 28.74], [1.63, 1.76, 29.17], [3.22, 4.1, 29.82], [-0.67, 6.56, 29.75], [1.58, 5.58, 7.26], [0.85, 7.99, 7.16], [3.99, 5.59, 7.89], [-1.67, 3.1, 8.14], [0.63, 9.04, 9.46], [1.65, 6.52, 9.55], [-1.63, 4.06, 10.41], [-0.61, 1.8, 10.57], [1.81, 5.48, 11.8], [0.79, 8.06, 11.99], [-0.79, 0.79, 12.82], [-1.8, 3.04, 13.0], [0.62, 9.06, 14.24], [1.63, 6.47, 14.41], [-1.63, 4.05, 15.25], [-0.62, 1.8, 15.42], [1.8, 5.46, 16.66], [0.79, 8.06, 16.83], [-0.79, 0.79, 17.67], [-1.8, 3.04, 17.84], [0.62, 9.06, 19.08], [1.63, 6.47, 19.25], [-1.63, 4.05, 20.09], [-0.62, 1.8, 20.26], [1.8, 5.46, 21.5], [0.79, 8.06, 21.67], [-0.79, 0.79, 22.51], [-1.8, 3.04, 22.68], [0.62, 9.06, 23.92], [1.63, 6.47, 24.09], [-1.63, 4.06, 24.94], [-0.63, 1.8, 25.11], [1.77, 5.47, 26.33], [0.76, 8.08, 26.54], [-0.81, 0.78, 27.35], [-1.83, 3.06, 27.52], [-4.18, 4.34, 28.78], [1.64, 6.37, 28.87], [-1.74, 4.36, 29.61], [-0.86, 1.64, 29.81], [-1.15, 8.0, 53.28], [-3.8, 5.34, 53.27], [-2.14, 6.34, 52.32], [-0.11, 9.14, 52.35], [3.7, 5.33, 51.11], [1.6, 2.59, 50.97], [-3.38, 4.53, 50.96], [-0.34, 7.56, 50.96], [-0.8, 4.99, 50.66], [2.81, 3.81, 49.78], [0.38, 1.38, 49.77], [-2.16, 3.99, 49.75], [0.2, 6.35, 49.75], [1.64, 7.4, 48.98], [4.03, 5.01, 48.42], [-0.8, 3.0, 48.66], [-0.85, 7.05, 48.47], [1.2, 4.99, 48.65], [-2.86, 5.04, 48.46], [1.6, 2.6, 47.96], [2.79, 6.24, 47.28], [0.36, 8.68, 47.19], [-2.05, 6.25, 47.13], [0.37, 3.82, 47.33], [-0.84, 5.03, 46.37], [1.58, 7.45, 45.97], [1.58, 4.62, 45.96], [-3.25, 5.43, 45.96], [-0.44, 2.59, 45.98], [-1.24, 7.46, 45.97], [4.01, 5.03, 45.57], [-2.05, 3.82, 44.7], [0.37, 6.24, 44.7], [2.8, 3.82, 44.7], [0.38, 1.4, 44.7], [1.59, 2.61, 43.83], [-0.84, 5.03, 43.44], [-0.82, 7.85, 43.45], [-0.84, 2.21, 43.45], [-3.66, 5.04, 43.43], [1.99, 5.02, 43.43], [1.59, 7.45, 43.04], [-2.05, 6.24, 42.17], [0.38, 3.82, 42.17], [2.8, 6.24, 42.17], [0.37, 8.66, 42.17], [4.01, 5.03, 41.31], [1.58, 2.6, 40.91], [-3.27, 4.62, 40.9], [1.6, 5.43, 40.9], [-0.44, 7.44, 40.92], [-1.24, 2.62, 40.92], [-0.83, 5.03, 40.51], [2.79, 3.82, 39.64], [0.37, 1.39, 39.64], [-2.05, 3.82, 39.64], [0.38, 6.24, 39.64], [1.59, 7.45, 38.78], [4.01, 5.03, 38.38], [-0.82, 3.01, 38.39], [-0.84, 7.05, 38.39], [1.18, 5.04, 38.37], [-2.86, 5.02, 38.37], [1.59, 2.61, 37.98], [2.72, 6.32, 37.3], [0.42, 8.6, 37.24], [-2.11, 6.27, 36.99], [0.4, 3.79, 37.12], [-0.81, 5.01, 36.32], [1.58, 7.43, 36.01], [1.77, 4.72, 35.86], [-3.34, 5.41, 35.77], [-0.53, 2.42, 35.88], [-1.23, 7.53, 35.76], [4.31, 4.72, 34.27], [-2.02, 3.79, 34.68], [0.37, 6.23, 34.67], [2.69, 3.91, 34.46], [0.25, 1.53, 34.43], [1.61, 2.6, 33.63], [-0.88, 5.05, 33.51], [-0.96, 2.33, 33.3], [1.88, 5.16, 33.26], [1.3, 7.78, 33.39], [0.23, 4.0, 32.12], [2.08, 6.76, 32.11], [0.56, 6.1, 31.37], [-1.68, 3.21, 31.1]], "largest_force_eV_per_A": 0.036}, "notes_on_the_results": {"warnings": ["Alone, the slab of RuGe has states deep in its gap, as a face that isn't fully reconstructed does. Its bare levels, the dipole and the work may therefore be far from a real surface's, and so may the line-up where the crystals hardly bond.", "In the slab of Lu₂Ti₂O₇, the elements' potentials have shifted from the bulk's by amounts that differ by 0.26 eV, and their mean places its edges.", "Lu₂Ti₂O₇'s bare levels, and so the dipole, are those of its partly filled plane, and may be far from a real surface's. So may the line-up, where the crystals hardly bond.", "In r²SCAN's narrower gaps the two crystals' bands overlap, so charge that passes between them may make the offsets too small.", "The joined cell has rearranged, moving an atom of O in Lu₂Ti₂O₇ by 1.4 Å, and another search could end elsewhere."]}, "run_times": ["structure search with the learned potential PET-MAD and D3 (168 atoms): 733 s on 16 vCPUs (AMD EPYC).", "r²SCAN+rVV10 potentials and edges of a bulk crystal in our DFT code (8 atoms): 8 s on 16 vCPUs (AMD EPYC).", "HSE06 band edges of a bulk crystal in our DFT code (8 atoms): 30 s on 16 vCPUs (Intel Xeon).", "r²SCAN+rVV10 potentials and edges of a bulk crystal in our DFT code (22 atoms): 30 s on 16 vCPUs (AMD EPYC).", "HSE06 band edges of a bulk crystal in our DFT code (22 atoms): 35 s on 60 vCPUs (AMD EPYC).", "r²SCAN+rVV10 relaxation of a slab in our DFT code, 4 runs (88 to 168 atoms): 271 to 4,226 s each on 16 vCPUs (Intel Xeon).", "r²SCAN+rVV10 single point of a slab in our DFT code, 4 runs (88 to 168 atoms): 270 to 7,788 s each on 16 vCPUs (Intel Xeon).", "r²SCAN+rVV10 relaxation of a slab in our DFT code (80 atoms): 211 s on 16 vCPUs (Intel Xeon).", "r²SCAN+rVV10 single point of a slab in our DFT code (80 atoms): 152 s on 16 vCPUs (Intel Xeon)."]}